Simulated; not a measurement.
{"capacitor": "A film of wurtzite AlN (0001), 8 cation planes thick, at the polar bulk's lattice, between RuAl(110) electrodes, polarised upwards, with one N moved from the film's outermost layer into the electrode at the top face", "model": "It's a periodic stack at 0 K, which starts as one domain with abrupt, coherent interfaces, though the search may move their outermost anions. One slab of the electrode joins the film's top to the next image's bottom, which shorts the capacitor. The cell's area is 83.3 Å², each plane has 10 of the film's cations, and the electrodes are strained onto it. Unless a change is named, the film starts stoichiometric, in whole bilayers. Polarisation is counted from the flat, layered form's, so it points to the metal-polar face.", "method": "Plane-wave PAW DFT in VASP 6.6.1 at 520 eV, with 2 irreducible k-points, Gaussian smearing of 0.15 eV and no spin. For each face the learned potential PET-MAD proposed structures, from a basin-hopping search of the registry and the outermost atoms' places, at one orientation of the electrode. Where it found several low ones, they were ranked by three DFT steps each, in a film of 6 cation planes whose middle was held as in the bulk. The whole stack's atoms and its third cell vector were then relaxed in r²SCAN+rVV10, with PET-MAD proposing the steps. Every other method is a single point on that structure. In that relaxed stack PET-MAD tried 10 anions to take and 24 places for the atom. After three DFT steps its best starts had 0.00 eV and 0.13 eV over the one that was relaxed in r²SCAN+rVV10, as a neutral cell. The defect repeats every 83 Å² (1.2×10¹⁴ cm⁻²), with its nearest image 5.4 Å away. A defect can trade electrons with the electrodes, and a charged one is then a sheet of charge, which can cost more than a dilute one would. No atom enters or leaves the cell. Where atoms took each other's sites, the defect is given where it ended. The emptied site is carried with the cation planes beside it. The bands' shifts are those of the electrostatic potential at the cations. A barrier is the distance from the Fermi level to the film's band edge, extrapolated to its outermost cations along the straight line of the electrostatic potential at its middle's atoms, whose slope is the field. In a polar (001) fluorite that line is fitted with a tail from each face, which falls to 31% a plane, so its field is the one that the middle would have without the faces' distortions. r²SCAN+rVV10's edges are those of a crystal that repeats the film's middle, on a Γ-centred mesh and without spin–orbit coupling. A layer's offset is null where it lacks a fifth or more of the bulk's anions.", "known_errors": "These energies have no measured values to be checked against. Faces of nearly the same energy can have very different barriers, and the search can miss a lower one. Between HfO₂, Hf₀.₅Zr₀.₅O₂ and ZrO₂ on one electrode, beyond the usual shift between those films, 30% of the barriers differed by over 0.25 eV (14% of their mean), and the worst by 2.5 eV, which can reverse the change on switching. So such a difference may come from the face that was found, and not from the film or electrode.", "numerical_checks": "The relaxation took 5 DFT points, and left a largest force of 0.027 eV/Å. A single point with spin ended with moments of up to 0.88 µB, on Ru, and an energy 0.087 eV a cell lower.", "doubts": ["The electrode is strained by up to 6.2%."], "the_film's_bulk": {"lattice": "stress-free", "atoms_in_its_cell": 4, "that_cell's_r²SCAN+rVV10_edges_A": [3.101, 3.101, 4.968], "angles_deg": [90.0, 90.0, 120.0], "gaps_eV": {"r²SCAN+rVV10": 4.93, "PBEsol": 4.22, "LDA": 4.32, "RPBE": 4.34, "TASK": 6.01, "HSE06": 5.67}, "the_polar_phase's_r²SCAN+rVV10_polarisation_across_the_film_uC_per_cm2": 135.2, "its_PBEsol_optical_permittivity": 4.7}, "the_electrodes": {"crystal": "CsCl-type RuAl", "face": "RuAl(110)", "r²SCAN+rVV10_bulk_a_b_c_A": [2.981, 2.981, 2.981], "principal_strains_to_fit_the_film_percent": [6.2, 4.0], "atomic_planes": 5, "atoms_in_its_first_plane": {"Al": 6, "Ru": 6}}, "energy_to_make_it_eV": {"r²SCAN+rVV10": 2.86, "PBEsol": 2.49, "LDA": 2.51, "RPBE": 2.62, "the_methods_agree_in_sign": "yes", "PBEsol_on_a_finer_k-mesh": 2.4, "r²SCAN+rVV10_with_spin": 2.82}, "without_the_defect": {"outcome": "It stays polar, with 101% of the bulk's polarisation across its middle.", "r²SCAN+rVV10_barriers_at_the_bottom_and_top_eV": {"for_electrons": [2.66, 3.0], "for_holes": [2.28, 1.93]}, "r²SCAN+rVV10_upward_field_MV_per_cm": 2.0}, "r²SCAN+rVV10_surroundings": {"the_emptied_site": {"height_above_the_bottom_cation_plane_A": 16.97, "its_nearest_atoms_before_A": "Al 1.89; Al 1.89; Al 1.96; Al 1.97; Ru 2.62", "and_after_A": "Al 1.98; Al 1.98; Al 2.13; Ru 2.40; Al 2.59"}, "the_moved_or_added_atom": {"height_above_the_bottom_cation_plane_A": 21.94, "its_nearest_atoms_A": "Al 1.88; Al 1.89; Ru 2.03; Ru 2.13; Ru 2.14; Ru 2.18", "Bader_charge_e": -1.63, "depth_past_the_electrode's_first_plane_of_metal_A": 2.04}, "electrons_that_the_electrode's_own_atoms_gain_at_the_bottom_and_top_by_Bader": [-0.11, -0.33], "cation_planes_from_the_bottom": {"height_A": [0.0, 2.48, 4.97, 7.45, 9.93, 12.41, 14.88, 17.53], "cations'_offset_above_their_layer's_anions_A": [0.57, 0.58, 0.58, 0.58, 0.58, 0.58, 0.57, 0.72], "that_offset_in_the_bulk_A": [0.59, 0.59, 0.59, 0.59, 0.59, 0.59, 0.59, 0.59], "states_at_the_Fermi_level_per_eV_and_cation": [0.01, 0.00085, 9e-05, 1.5e-05, 5e-05, 0.00036, 0.0048, 0.022], "cations'_mean_Bader_charge_e": [2.39, 2.4, 2.4, 2.4, 2.4, 2.4, 2.39, 2.11], "that_offset_without_the_defect_A": [0.58, 0.59, 0.59, 0.59, 0.59, 0.59, 0.59, 0.63], "the_defect's_shift_of_the_bands_against_the_Fermi_level_eV": [-0.04, -0.12, -0.21, -0.3, -0.39, -0.44, -0.34, -0.14]}}, "r²SCAN+rVV10_structure": {"formula": "N80Al110Ru30", "cell_A": [[0.0, 5.371, 0.0], [-15.503, 0.0, 0.0], [-7.586, 2.034, 30.528]], "only_these_atoms_are_printed": "those within 4.5 Å of the defect", "the_emptied_site_x_y_z_A": [-4.76, 2.71, 16.97], "atoms_x_y_z_A": "N -6.29 3.60 14.28; N -7.80 0.89 14.30; N -4.71 0.87 14.30; N -3.15 3.60 14.30; N -1.62 0.91 14.33; Al -4.72 2.69 14.38; Al -7.82 2.67 14.93; Al -6.27 5.37 14.95; Al -3.15 0.01 14.95; Al -1.61 2.69 14.96; N -7.79 2.66 16.81; N -6.23 5.36 16.82; N -3.20 5.36 16.82; N -1.67 2.71 16.84; Al -7.85 0.84 17.42; Al -1.62 0.91 17.52; Al -4.71 0.83 17.60; Al -3.13 3.64 17.63; Al -6.49 3.67 17.77; Ru -4.80 2.63 19.37; Ru -12.89 2.40 19.81; Ru -9.97 0.45 19.83; Ru -15.46 4.37 19.88; Ru -2.47 0.67 19.91; Al -12.73 5.10 19.92; Al -10.21 3.09 19.96; Al -0.01 1.71 20.00; Al -7.46 1.72 20.01; Al -5.05 5.18 20.08; Al -2.37 3.36 20.12; Al -14.28 3.50 21.85; Al -11.20 1.34 21.86; Ru -11.47 4.16 21.90; N -12.75 2.39 21.94; Ru -8.84 2.42 21.96; Ru -14.08 0.71 21.98; Ru -1.20 2.49 22.06; Ru -15.36 4.30 23.92; Al -12.75 5.14 23.97; Ru -12.78 2.48 23.97; Al -10.15 3.28 23.98; Ru -10.18 0.57 24.00; Al -15.44 1.63 24.04; Al -11.45 1.54 25.92; Al -14.12 3.49 25.93"}, "notes_on_the_results": {"doubts": ["In this stack, the bottom electrode's plane 1, counted from the film, rearranged, with atoms 0.4 Å (rms) from its crystal's sites.", "In the capacitor that it's compared with, the bottom electrode's plane 1, counted from the film, rearranged, with atoms 0.4 Å (rms) from its crystal's sites."]}, "run_times": ["r²SCAN+rVV10 relaxation of the film's bulk crystal in VASP (4 atoms): 126 s on 32 vCPUs (AMD EPYC).", "r²SCAN+rVV10, PBEsol, LDA, RPBE, TASK band edges of the film's bulk crystal in VASP (4 atoms): 22 s on 32 vCPUs (AMD EPYC).", "HSE06 band edges of the film's bulk crystal in VASP (4 atoms): 49 s on 32 vCPUs (AMD EPYC).", "r²SCAN+rVV10 Berry phases and PBEsol optical permittivity of the film's bulk crystal in VASP (4 atoms): 206 s on 32 vCPUs (Intel Xeon).", "r²SCAN+rVV10 relaxation of an electrode's bulk crystal in VASP (2 atoms): 301 s on 16 vCPUs (AMD EPYC).", "search for an interface's structure with the learned potential PET-MAD, 2 runs (140 atoms): 474 to 546 s each on 32 vCPUs (AMD EPYC).", "first relaxation of a capacitor with the learned potential PET-MAD, 3 runs (180 to 220 atoms): 13 to 22 s each on 8 vCPUs (AMD EPYC, Intel Xeon).", "r²SCAN+rVV10 relaxation of a capacitor in VASP, with steps from PET-MAD, 6 runs (180 to 220 atoms): 1,127 to 2,761 s each on 32 vCPUs (AMD EPYC, Intel Xeon).", "search for a defect's site with the learned potential PET-MAD, 2 runs (220 atoms): 345 to 389 s each on 32 vCPUs (AMD EPYC, Intel Xeon).", "r²SCAN+rVV10 single point of a capacitor in VASP, with Bader charges by critic2, 2 runs (220 atoms): 778 to 1,319 s each on 32 vCPUs (AMD EPYC, Intel Xeon).", "PBEsol, LDA, RPBE single points of a capacitor in VASP, 2 runs (220 atoms): 559 to 642 s each on 32 vCPUs (Intel Xeon).", "PBEsol single point of a capacitor in VASP, 2 runs (220 atoms): 603 to 1,008 s each on 32 vCPUs (AMD EPYC).", "r²SCAN+rVV10 single point of a capacitor with spin in VASP, 2 runs (220 atoms): 1,505 to 2,190 s each on 32 vCPUs (AMD EPYC).", "TASK single point of a capacitor in VASP (220 atoms): 780 s on 32 vCPUs (Intel Xeon).", "r²SCAN+rVV10 band edges and Berry phase of a crystal that repeats the film's middle in VASP (4 atoms): 44 s on 32 vCPUs (AMD EPYC)."]}